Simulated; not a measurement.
{"series": "Reactions of Sn(CH3)4 in the gas: exchange at Sn–CH3", "what_changes": "the other molecule", "about": "These values are gathered from the members' own records, and the series may have further members that aren't given here. A pair of members is compared in the methods that have both. The methods disagree on it if two put it in opposite orders, each by more than any stated margin, and it's otherwise too close to tell if one is within that margin. Signs are counted likewise. A percentage is null where the mean size is within the margin. Agreement between methods doesn't show that they're right.", "quantities": [{"quantity": "the reaction's enthalpy at 298 K, in kJ/mol", "methods_and_checks": ["Single points in def2-TZVPD in PySCF, on ωB97X-D3(BJ) structures (or in a few cases ωB97X-V's) that the learned potential OrbMol-v2 proposed, with harmonic thermal terms. Each is one reaction of free molecules in the gas, which was listed by rule, and the pair may react faster in another way. Against measurements on small molecules, ωB97M-V missed three of our five marks. Its reaction enthalpies are off by 7 kJ/mol on average (8%) in 27 cases with no transition metal, which passed, and by 20 (24%) in 14 with one, which missed. Its 16 rates of abstraction are off threefold on average, which passed. Its 12 other rates are off twentyfold, and their changes between like cases by 106%, which missed. The worst are its only two of transition metals: Ti(NMe2)4 with NH3 is ten million times too slow, for no known reason, and Fe(CO)4 with H2, which changes spin, 20,000 times too fast. Its 20 activation energies are off by 7 kJ/mol (42%), which missed. In that order CCSD(T), which lacks that Ti case, is off by 6%, 16%, elevenfold, eightfold and 21%. Four more cases have no calculated rate. Nearly all the rates are of silanes and germanes, and none is of Mo, W, Ru, Rh or Ir, nor of an exchange between centres, a silylation, an addition to an oxo or a transfer of O."], "members": [{"member": "Sn(CH3)4 + AlCl3 → Sn(CH3)3Cl + Al(CH3)Cl2", "note": "Its own record has doubts.", "ωB97M-V": 7.4, "PW6B95-D3(BJ)": 5.3, "PBE0-D3(BJ)": 5.5, "r²SCAN-D4": 6.6}, {"member": "Sn(CH3)4 + AlH3 → SnH(CH3)3 + AlH2(CH3)", "ωB97M-V": -20.0, "PW6B95-D3(BJ)": -20.7, "PBE0-D3(BJ)": -20.8, "r²SCAN-D4": -23.0}, {"member": "Sn(CH3)4 + BH3 → SnH(CH3)3 + BH2CH3", "ωB97M-V": -31.7, "PW6B95-D3(BJ)": -33.5, "PBE0-D3(BJ)": -35.0, "r²SCAN-D4": -35.6}, {"member": "Sn(CH3)4 + CH3C(O)OH → Sn(CH3C(O)O)(CH3)3 + CH4", "ωB97M-V": -92.7, "PW6B95-D3(BJ)": -95.3, "PBE0-D3(BJ)": -86.5, "r²SCAN-D4": -99.0}, {"member": "Sn(CH3)4 + CH3CH2OH → Sn(CH3CH2O)(CH3)3 + CH4", "ωB97M-V": -55.0, "PW6B95-D3(BJ)": -58.1, "PBE0-D3(BJ)": -50.6, "r²SCAN-D4": -61.2}, {"member": "Sn(CH3)4 + CH3OH → Sn(CH3O)(CH3)3 + CH4", "ωB97M-V": -53.9, "PW6B95-D3(BJ)": -56.3, "PBE0-D3(BJ)": -49.9, "r²SCAN-D4": -60.8}, {"member": "Sn(CH3)4 + CH3SH → Sn(CH3S)(CH3)3 + CH4", "ωB97M-V": -81.5, "PW6B95-D3(BJ)": -87.5, "PBE0-D3(BJ)": -85.8, "r²SCAN-D4": -87.6}, {"member": "Sn(CH3)4 + GeH4 → SnH(CH3)3 + GeH3CH3", "ωB97M-V": -2.5, "PW6B95-D3(BJ)": -3.1, "PBE0-D3(BJ)": -3.4, "r²SCAN-D4": -2.8}, {"member": "Sn(CH3)4 + HBr → Sn(CH3)3Br + CH4", "ωB97M-V": -141.8, "PW6B95-D3(BJ)": -148.4, "PBE0-D3(BJ)": -144.5, "r²SCAN-D4": -147.8}, {"member": "Sn(CH3)4 + HCOOH → Sn(HCOO)(CH3)3 + CH4", "ωB97M-V": -95.3, "PW6B95-D3(BJ)": -98.4, "PBE0-D3(BJ)": -89.8, "r²SCAN-D4": -102.2}, {"member": "Sn(CH3)4 + HCl → Sn(CH3)3Cl + CH4", "ωB97M-V": -129.8, "PW6B95-D3(BJ)": -135.9, "PBE0-D3(BJ)": -131.0, "r²SCAN-D4": -136.5}, {"member": "Sn(CH3)4 + HI → Sn(CH3)3I + CH4", "ωB97M-V": -143.6, "PW6B95-D3(BJ)": -151.6, "PBE0-D3(BJ)": -149.0, "r²SCAN-D4": -149.8}, {"member": "Sn(CH3)4 + N2H4 → Sn(NH2NH)(CH3)3 + CH4", "ωB97M-V": -23.1, "PW6B95-D3(BJ)": -23.5, "PBE0-D3(BJ)": -19.8, "r²SCAN-D4": -26.7}, {"member": "Sn(CH3)4 + PH3 → Sn(CH3)3(PH2) + CH4", "ωB97M-V": -55.9, "PW6B95-D3(BJ)": -63.1, "PBE0-D3(BJ)": -64.2, "r²SCAN-D4": -63.5}, {"member": "Sn(CH3)4 + Si(CH3)3(N(CH3)2) → Sn(N(CH3)2)(CH3)3 + Si(CH3)4", "ωB97M-V": 38.0, "PW6B95-D3(BJ)": 37.6, "PBE0-D3(BJ)": 36.0, "r²SCAN-D4": 34.5}, {"member": "Sn(CH3)4 + Si2H6 → Sn(SiH3)(CH3)3 + SiH3CH3", "ωB97M-V": -39.4, "PW6B95-D3(BJ)": -38.4, "PBE0-D3(BJ)": -37.1, "r²SCAN-D4": -37.6}, {"member": "Sn(CH3)4 + Si2H6 → SnH(CH3)3 + CH3SiH2SiH3", "ωB97M-V": -14.8, "PW6B95-D3(BJ)": -14.8, "PBE0-D3(BJ)": -16.0, "r²SCAN-D4": -15.9}, {"member": "Sn(CH3)4 + SiCl(CH3)3 → Sn(CH3)3Cl + Si(CH3)4", "ωB97M-V": -15.8, "PW6B95-D3(BJ)": -18.0, "PBE0-D3(BJ)": -17.5, "r²SCAN-D4": -19.0}, {"member": "Sn(CH3)4 + SiH2Cl2 → Sn(CH3)3Cl + SiH2ClCH3", "note": "Its own record has doubts.", "ωB97M-V": -42.7, "PW6B95-D3(BJ)": -44.8, "PBE0-D3(BJ)": -44.7, "r²SCAN-D4": -45.9}, {"member": "Sn(CH3)4 + SiH3N(CH3)2 → Sn(N(CH3)2)(CH3)3 + SiH3CH3", "ωB97M-V": 30.6, "PW6B95-D3(BJ)": 31.2, "PBE0-D3(BJ)": 29.5, "r²SCAN-D4": 27.4}, {"member": "Sn(CH3)4 + SiH4 → Sn(SiH3)(CH3)3 + CH4", "ωB97M-V": -37.8, "PW6B95-D3(BJ)": -46.2, "PBE0-D3(BJ)": -49.2, "r²SCAN-D4": -45.9}, {"member": "Sn(CH3)4 + Zn(C2H5)2 → Sn(C2H5)(CH3)3 + Zn(C2H5)(CH3)", "ωB97M-V": -8.9, "PW6B95-D3(BJ)": -7.8, "PBE0-D3(BJ)": -8.1, "r²SCAN-D4": -7.5}], "agreement": {"margin": 4.0, "all methods": {"on_each_member's_sign": {"agree": 21, "disagree": 0, "too_close_to_tell": 1}, "on_each_pair's_order": {"agree": 213, "disagree": 1, "too_close_to_tell": 17}}, "PW6B95-D3(BJ) against ωB97M-V": {"on_each_member's_sign": {"agree": 21, "disagree": 0, "too_close_to_tell": 1}, "on_each_pair's_order": {"agree": 220, "disagree": 0, "too_close_to_tell": 11}, "mean_difference": -2.78, "mean_absolute_difference_as_percent_of_the_mean_size": 5.7, "mean_absolute_difference_in_changes_between_members_as_percent_of_their_mean_size": 5.8}, "PBE0-D3(BJ) against ωB97M-V": {"on_each_member's_sign": {"agree": 21, "disagree": 0, "too_close_to_tell": 1}, "on_each_pair's_order": {"agree": 213, "disagree": 1, "too_close_to_tell": 17}, "mean_difference": -0.986, "mean_absolute_difference_as_percent_of_the_mean_size": 6.4, "mean_absolute_difference_in_changes_between_members_as_percent_of_their_mean_size": 8.2}, "r²SCAN-D4 against ωB97M-V": {"on_each_member's_sign": {"agree": 21, "disagree": 0, "too_close_to_tell": 1}, "on_each_pair's_order": {"agree": 219, "disagree": 0, "too_close_to_tell": 12}, "mean_difference": -4.07, "mean_absolute_difference_as_percent_of_the_mean_size": 8.3, "mean_absolute_difference_in_changes_between_members_as_percent_of_their_mean_size": 5.7}}}, {"quantity": "the enthalpy of the fastest path's highest saddle over the free reactants at 298 K, in kJ/mol", "methods_and_checks": ["Single points in def2-TZVPD in PySCF, on ωB97X-D3(BJ) structures (or in a few cases ωB97X-V's) that the learned potential OrbMol-v2 proposed, with harmonic thermal terms. Each is one reaction of free molecules in the gas, which was listed by rule, and the pair may react faster in another way. Against measurements on small molecules, ωB97M-V missed three of our five marks. Its reaction enthalpies are off by 7 kJ/mol on average (8%) in 27 cases with no transition metal, which passed, and by 20 (24%) in 14 with one, which missed. Its 16 rates of abstraction are off threefold on average, which passed. Its 12 other rates are off twentyfold, and their changes between like cases by 106%, which missed. The worst are its only two of transition metals: Ti(NMe2)4 with NH3 is ten million times too slow, for no known reason, and Fe(CO)4 with H2, which changes spin, 20,000 times too fast. Its 20 activation energies are off by 7 kJ/mol (42%), which missed. In that order CCSD(T), which lacks that Ti case, is off by 6%, 16%, elevenfold, eightfold and 21%. Four more cases have no calculated rate. Nearly all the rates are of silanes and germanes, and none is of Mo, W, Ru, Rh or Ir, nor of an exchange between centres, a silylation, an addition to an oxo or a transfer of O."], "members": [{"member": "Sn(CH3)4 + AlCl3 → Sn(CH3)3Cl + Al(CH3)Cl2", "note": "Its own record has doubts.", "ωB97M-V": 1.5, "PW6B95-D3(BJ)": -9.6, "PBE0-D3(BJ)": -3.3, "r²SCAN-D4": -2.9}, {"member": "Sn(CH3)4 + AlH3 → SnH(CH3)3 + AlH2(CH3)", "ωB97M-V": 22.4, "PW6B95-D3(BJ)": 11.2, "PBE0-D3(BJ)": 8.9, "r²SCAN-D4": 2.8}, {"member": "Sn(CH3)4 + BH3 → SnH(CH3)3 + BH2CH3", "ωB97M-V": 15.9, "PW6B95-D3(BJ)": 10.3, "PBE0-D3(BJ)": 4.7, "r²SCAN-D4": 5.4}, {"member": "Sn(CH3)4 + CH3C(O)OH → Sn(CH3C(O)O)(CH3)3 + CH4", "ωB97M-V": 100.4, "PW6B95-D3(BJ)": 100.1, "PBE0-D3(BJ)": 93.5, "r²SCAN-D4": 78.1}, {"member": "Sn(CH3)4 + CH3CH2OH → Sn(CH3CH2O)(CH3)3 + CH4", "ωB97M-V": 130.5, "PW6B95-D3(BJ)": 131.4, "PBE0-D3(BJ)": 123.7, "r²SCAN-D4": 109.8}, {"member": "Sn(CH3)4 + CH3OH → Sn(CH3O)(CH3)3 + CH4", "ωB97M-V": 130.4, "PW6B95-D3(BJ)": 131.0, "PBE0-D3(BJ)": 123.6, "r²SCAN-D4": 109.3}, {"member": "Sn(CH3)4 + CH3SH → Sn(CH3S)(CH3)3 + CH4", "ωB97M-V": 160.0, "PW6B95-D3(BJ)": 150.7, "PBE0-D3(BJ)": 139.4, "r²SCAN-D4": 131.6}, {"member": "Sn(CH3)4 + GeH4 → SnH(CH3)3 + GeH3CH3", "ωB97M-V": 280.7, "PW6B95-D3(BJ)": 269.8, "PBE0-D3(BJ)": 267.5, "r²SCAN-D4": 266.3}, {"member": "Sn(CH3)4 + HBr → Sn(CH3)3Br + CH4", "ωB97M-V": 76.1, "PW6B95-D3(BJ)": 70.6, "PBE0-D3(BJ)": 59.8, "r²SCAN-D4": 53.9}, {"member": "Sn(CH3)4 + HCOOH → Sn(HCOO)(CH3)3 + CH4", "ωB97M-V": 98.7, "PW6B95-D3(BJ)": 97.4, "PBE0-D3(BJ)": 91.2, "r²SCAN-D4": 76.3}, {"member": "Sn(CH3)4 + HCl → Sn(CH3)3Cl + CH4", "ωB97M-V": 84.9, "PW6B95-D3(BJ)": 80.2, "PBE0-D3(BJ)": 70.6, "r²SCAN-D4": 62.4}, {"member": "Sn(CH3)4 + HI → Sn(CH3)3I + CH4", "ωB97M-V": 80.2, "PW6B95-D3(BJ)": 72.6, "PBE0-D3(BJ)": 60.8, "r²SCAN-D4": 57.3}, {"member": "Sn(CH3)4 + N2H4 → Sn(NH2NH)(CH3)3 + CH4", "ωB97M-V": 165.8, "PW6B95-D3(BJ)": 166.4, "PBE0-D3(BJ)": 156.0, "r²SCAN-D4": 146.2}, {"member": "Sn(CH3)4 + PH3 → Sn(CH3)3(PH2) + CH4", "ωB97M-V": 232.0, "PW6B95-D3(BJ)": 221.7, "PBE0-D3(BJ)": 207.5, "r²SCAN-D4": 203.2}, {"member": "Sn(CH3)4 + Si(CH3)3(N(CH3)2) → Sn(N(CH3)2)(CH3)3 + Si(CH3)4", "ωB97M-V": 199.6, "PW6B95-D3(BJ)": 196.8, "PBE0-D3(BJ)": 204.4, "r²SCAN-D4": 201.1}, {"member": "Sn(CH3)4 + Si2H6 → Sn(SiH3)(CH3)3 + SiH3CH3", "ωB97M-V": 271.0, "PW6B95-D3(BJ)": 252.0, "PBE0-D3(BJ)": 252.0, "r²SCAN-D4": 250.8}, {"member": "Sn(CH3)4 + Si2H6 → SnH(CH3)3 + CH3SiH2SiH3", "ωB97M-V": 242.7, "PW6B95-D3(BJ)": 231.5, "PBE0-D3(BJ)": 227.9, "r²SCAN-D4": 228.9}, {"member": "Sn(CH3)4 + SiCl(CH3)3 → Sn(CH3)3Cl + Si(CH3)4", "ωB97M-V": 196.6, "PW6B95-D3(BJ)": 191.3, "PBE0-D3(BJ)": 192.9, "r²SCAN-D4": 195.1}, {"member": "Sn(CH3)4 + SiH2Cl2 → Sn(CH3)3Cl + SiH2ClCH3", "note": "Its own record has doubts.", "ωB97M-V": 144.0, "PW6B95-D3(BJ)": 134.2, "PBE0-D3(BJ)": 136.3, "r²SCAN-D4": 141.3}, {"member": "Sn(CH3)4 + SiH3N(CH3)2 → Sn(N(CH3)2)(CH3)3 + SiH3CH3", "ωB97M-V": 158.7, "PW6B95-D3(BJ)": 158.2, "PBE0-D3(BJ)": 158.2, "r²SCAN-D4": 155.4}, {"member": "Sn(CH3)4 + SiH4 → Sn(SiH3)(CH3)3 + CH4", "ωB97M-V": 274.8, "PW6B95-D3(BJ)": 261.7, "PBE0-D3(BJ)": 246.2, "r²SCAN-D4": 246.3}, {"member": "Sn(CH3)4 + Zn(C2H5)2 → Sn(C2H5)(CH3)3 + Zn(C2H5)(CH3)", "ωB97M-V": 127.8, "PW6B95-D3(BJ)": 123.8, "PBE0-D3(BJ)": 123.7, "r²SCAN-D4": 111.3}], "agreement": {"margin": 4.0, "all methods": {"on_each_member's_sign": {"agree": 20, "disagree": 0, "too_close_to_tell": 2}, "on_each_pair's_order": {"agree": 217, "disagree": 3, "too_close_to_tell": 11}}, "PW6B95-D3(BJ) against ωB97M-V": {"on_each_member's_sign": {"agree": 21, "disagree": 0, "too_close_to_tell": 1}, "on_each_pair's_order": {"agree": 220, "disagree": 0, "too_close_to_tell": 11}, "mean_difference": -6.43, "mean_absolute_difference_as_percent_of_the_mean_size": 4.6, "mean_absolute_difference_in_changes_between_members_as_percent_of_their_mean_size": 6.4}, "PBE0-D3(BJ) against ωB97M-V": {"on_each_member's_sign": {"agree": 21, "disagree": 0, "too_close_to_tell": 1}, "on_each_pair's_order": {"agree": 220, "disagree": 0, "too_close_to_tell": 11}, "mean_difference": -11.3, "mean_absolute_difference_as_percent_of_the_mean_size": 8.1, "mean_absolute_difference_in_changes_between_members_as_percent_of_their_mean_size": 9.6}, "r²SCAN-D4 against ωB97M-V": {"on_each_member's_sign": {"agree": 20, "disagree": 0, "too_close_to_tell": 2}, "on_each_pair's_order": {"agree": 219, "disagree": 2, "too_close_to_tell": 10}, "mean_difference": -16.6, "mean_absolute_difference_as_percent_of_the_mean_size": 11.5, "mean_absolute_difference_in_changes_between_members_as_percent_of_their_mean_size": 10.8}}}]}